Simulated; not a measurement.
{"formula": "Ca3MnN4", "space_group": "Pmn2_1", "property": "band gap", "method": {"name": "HSE06, without phonons or spin–orbit coupling", "program": "dft", "known_error": "In our tests on 44 magnetic insulators of 3d metals, HSE06 missed the measured gap, mostly an edge of absorption, by 0.7 eV on average, and was usually too wide."}, "notes": ["The least direct gap is taken within one spin.", "HSE06 can hold up moments and open a false gap in a compound that is really a metal, as many with one d electron or a mixed valence are.", "Coordinates of k are in the reciprocal axes of the conventional cell.", "The remaining notes are on the crystal's structure and ground state.", "r²SCAN can give a metal moments that are too large, or that the real one lacks, and can choose the wrong order."], "caution": "The crystal's structure or ground state is in some doubt; see the notes after the results.", "values": {"band_gap_eV": 1.27, "gap_type": "indirect", "valence_top_at": "Γ", "conduction_bottom_at": "zone-boundary point k = (0.5, 0.5, 0.5)", "least_direct_gap_eV": 1.56, "least_direct_gap_at": "zone-boundary point k = (0.5, 0.5, 0)"}, "structure": {"cell": {"a": 7.446, "b": 6.451, "c": 5.141}, "sites": [["Ca", "2a", 0, 0.1396, 0], ["Ca", "4b", 0.2415, 0.3263, 0.5009], ["Mn", "2a", 0, 0.8183, 0.4473], ["N", "2a", 0, 0.0863, 0.5173], ["N", "2a", 0, 0.8093, 0.1164], ["N", "4b", 0.2006, 0.6931, 0.5319]], "relaxed_in": "r²SCAN", "starting_structure": "a guess, made by putting other elements into a known structure and scaling its cell"}, "ground_state": {"method": "r²SCAN", "program": "dft", "energy_above_hull_meV_per_atom": 111, "band_gap_eV": 0.0, "magnetic_order": "ferromagnetic", "kind_of_order_is_decided_in_this_method": false}, "notes_on_the_results": {"notes": ["Both edges belong to the majority spin.", "The structure was relaxed as a metal's, since r²SCAN leaves it no gap.", "The remaining notes are on the crystal's structure and ground state.", "The magnetic order is undecided, since the lowest states are too close to rank with confidence.", "Without a U, r²SCAN may turn an insulating nitride with moments into a metal: in our tests HSE06 opened a gap of over 0.3 eV in 12 of 40 such metals."]}, "run_times": {"this_property": ["HSE06 single point with band energies (16 atoms, 90 k-points, bands at 7 k-points, spin-polarised): 86 s on 16 vCPUs (AMD EPYC)."]}}